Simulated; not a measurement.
{"formula": "Fr3IrF6", "space_group": "C2/m", "property": "relaxed structure and formation energy", "method": {"name": "r²SCAN", "program": "our DFT code", "known_error": "On oxides and halides in our tests, it missed measured formation enthalpies by 0.07 eV per atom and volumes by 1% on average."}, "notes": ["DFT took every step of the relaxation. No distortion of lower symmetry was looked for, except any that an order of spins or orbitals brings, so the crystal may be unstable against one.", "The values with spin–orbit coupling rest on a further run, with no atom moved. All the others leave it out. In our tests on six compounds, our DFT code and VASP differed by 0.01 eV per atom on average in the coupling's effect on the formation energy.", "The hull is built from a list of measured and predicted phases of these elements, in the same method. Most of those were relaxed by a learned potential and then loosely by DFT, which in a few left the potential's cell as it was.", "A label such as Fr1 counts that element's sites, in the structure's order.", "The formation energy is relative to bcc Fr (a calculated form, as the solid has never been made), fcc Ir and F₂ molecules.", "Nearly all the compounds of Fr from which the hull is built are copies of like elements' compounds, so a missing competing phase is likelier than usual.", "Francium has no stable isotope, so this crystal is radioactive.", "In our tests on compounds of Rh, Ir, Pd, Pt or Au with oxygen or a halogen, the gap in r²SCAN was typically 30 to 50% narrower than HSE06's, which may itself be too wide.", "With spin–orbit coupling a gap in r²SCAN is usually too narrow, so it needn't be nearer the real one than the gap without."], "caution": "Some of these results are doubtful; see the notes after them.", "values": {"formation_energy_eV_per_atom": -2.445, "energy_above_hull_meV_per_atom": 11, "band_gap_eV": 2.83, "gap_is_direct": false, "least_direct_gap_eV": 2.87, "density_g_per_cm3": 7.11, "volume_Å3_per_atom": 22.78, "magnetic_order": "none", "formation_energy_with_spin_orbit_eV_per_atom": -2.458, "band_gap_with_spin_orbit_eV": 2.42, "least_direct_gap_with_spin_orbit_eV": 2.47, "dimensions_of_bonding": 3, "is_polar": false, "nearest_neighbours_Å": {"Ir–F": 2.02, "Fr–F": 2.9}, "neighbours": {"Fr1": "6 F (4 at 2.90 and 2 at 2.92 Å) [FrF₆ octahedron, angles 82 to 98°]", "Fr2": "12 F (9 at 3.10 to 3.54 and 3 at 3.96 to 3.99 Å)", "Ir": "6 F at 2.02 Å [IrF₆ octahedron]", "F1": "1 Ir at 2.02 Å and 4 Fr (1 at 2.92, 1 at 3.21 and 2 at 3.38 Å)", "F2": "1 Ir at 2.02 Å and 5 Fr (4 at 2.90 to 3.54 and 1 at 3.99 Å)"}, "lowest_mixture_of_other_formulas": [{"formula": "Fr3IrF7", "space_group": "P4/mbm", "share_of_atoms": 0.825, "formation_energy_eV_per_atom": -2.475, "structure_is_by_analogy": true}, {"formula": "FrF", "space_group": "Fm-3m", "share_of_atoms": 0.15, "formation_energy_eV_per_atom": -2.761, "structure_is_by_analogy": true}, {"formula": "Ir", "share_of_atoms": 0.025}], "energy_above_that_mixture_meV_per_atom": 11, "lower_form_from_a_second_start": {"space_group": "R-3m", "cell": {"a": 6.46, "c": 19.634}, "sites": [["Fr", "3a", 0, 0, 0], ["Fr", "6c", 0, 0, 0.2254], ["Ir", "3b", 0, 0, 0.5], ["F", "18h", 0.1471, 0.8529, 0.5599]]}}, "structure": {"cell": {"a": 11.642, "b": 6.651, "c": 7.079, "beta": 123.76}, "sites": [["Fr", "2a", 0, 0, 0], ["Fr", "4i", 0.2395, 0, 0.7335], ["Ir", "2d", 0, 0.5, 0.5], ["F", "4i", 0.2998, 0, 0.2348], ["F", "8j", 0.0387, 0.2863, 0.3394]], "relaxed_in": "r²SCAN", "before_relaxation": {"source": "a guess, made by putting other elements into another crystal's structure, with its cell estimated from like compounds, by learned potentials and a fit to DFT's volumes", "space_group": "C2/m", "cell": {"a": 11.686, "b": 6.677, "c": 7.087, "beta": 123.73}, "sites": [["Fr", "2a", 0, 0, 0], ["Fr", "4i", 0.2402, 0, 0.7352], ["Ir", "2d", 0, 0.5, 0.5], ["F", "4i", 0.2961, 0, 0.2307], ["F", "8j", 0.0393, 0.2818, 0.3376]]}}, "notes_on_the_results": {"notes": ["Started from a learned potential's guess instead, DFT relaxes the crystal into another form, with space group R-3m and 23.65 Å³ per atom, which is 3 meV per atom lower.", "Neighbours in that form: Fr1 has 6 F at 2.96 Å [FrF₆ octahedron, angles 75 to 105°]. Fr2 has 9 F (3 at 3.12 and 6 at 3.24 Å). Ir has 6 F at 2.02 Å [IrF₆ octahedron]. F has 1 Ir at 2.02 Å and 4 Fr (1 at 2.96, 1 at 3.12 and 2 at 3.24 Å). The shortest Fr–Ir distance is 3.90 Å.", "The other values and the later notes are of the crystal, and not of that form.", "Another structure of this formula, one built by analogy with a form of Cs₃CoF₆, in space group Fm-3m, lies 5 meV per atom above the crystal, which counts as a tie, and has nearly the same volume.", "The relaxed crystal is itself among the listed phases, one built by analogy with a form of Cs₃IrF₆.", "No moments survive from a start with parallel spins.", "The band gap is indirect, from the zone-boundary point k = (1, 0, −0.5) to Γ. The least direct gap lies at Γ. Here k is in the reciprocal axes of the conventional cell."]}, "run_times": {"relaxation_and_ground_state": ["The learned potential PET-MAD, first guess at the structure, which DFT may not use (10 atoms): 12 s on 4 vCPUs (AMD EPYC).", "Our DFT code, r²SCAN single point, 4 runs (10 atoms): from 16 s (3×3×3 k-mesh) to 73 s (48 k-points, spin-polarised) on 4 vCPUs (Intel Xeon), summing to 3.3 min.", "Our DFT code, r²SCAN relaxation, 3 runs (10 atoms): from 40 s (3×3×3 k-mesh, 4 steps) to 2.5 min (36 k-points, 10 steps) on 4 vCPUs (Intel Xeon), summing to 4.3 min.", "Our DFT code, r²SCAN relaxation (10 atoms, 160 k-points, 2 steps): 25 s on 16 vCPUs (Intel Xeon).", "Our DFT code, r²SCAN single point with band energies (10 atoms, 48 k-points, bands at 91 k-points): 11 s on 16 vCPUs (Intel Xeon).", "Our DFT code, r²SCAN single point with band energies (10 atoms, 48 k-points, bands at 10 k-points): 24 s on 4 vCPUs (Intel Xeon).", "Our DFT code, r²SCAN+SOC single point with band energies, 2 runs (10 atoms, 3×3×3 k-mesh): 16 s (bands at 10 k-points) and 2.5 min (with a search for the band edges over many further k-points) on 16 vCPUs.", "Together these used 86 vCPU-minutes."]}}